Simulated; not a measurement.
{"formula": "MgNi4Si6", "space_group": "I-42m", "property": "orbital make-up of the electronic states", "method": {"name": "r²SCAN, with Löwdin's projections of the states", "program": "our DFT code", "known_error": "In our tests on 61 crystals, our DFT code and VASP agreed within 0.05 eV on a centre and 1 point on a share nine times in ten, but another choice of orbitals often changes a share by 10 to 60% of itself, and typically moves a centre by 0.1 eV, or by 0.3 for an early metal's d and 0.7 for a metal's p."}, "notes": ["Our DFT code projects the states on free atoms' orbitals, made orthogonal by Löwdin's method, and our own script averages over energy, so counts and shares are approximate.", "A shell's centre is the mean energy of the middle 80% of its filled states, over all its element's atoms, and its marks are the means around their 10% and 90% points. Its count includes its share of the bonds, so a formally empty shell has one too.", "Energies are from the Fermi level, and states are counted down to −12 eV, or −17 for Si 3p. A shell may have gaps between its marks, so its centre is a mean and needn't be a level. Weight in a distant band can pull a mark far out, and the centre too.", "Densities of states are of both spins, and are converged to about 5%, except beside narrow peaks and in dips. Those at the Fermi level are averaged over about 0.1 eV, so beside a steep edge they take in its tail.", "The rest of the states lies in shells that aren't named, such as most elements' outer s, or in no orbital, as between the atoms. Most metals' empty p shells aren't projected on, so their neighbours' counts and shares take in part of that weight."], "values": {"filled_shells": {"Ni 3d": {"electrons_per_atom": 8.9, "centre_eV": -3.51, "lower_mark_eV": -5.4, "upper_mark_eV": -2.0}, "Si 3p": {"electrons_per_atom": 2.9, "centre_eV": -4.67, "lower_mark_eV": -9.2, "upper_mark_eV": -1.3}}, "states_at_the_fermi_level_per_eV_per_atom": 0.32, "mean_states_per_eV_per_atom_in_ranges_from_the_fermi_level": {"−1.5 to 0 eV": 0.28, "−0.3 to 0 eV": 0.26, "0 to 0.3 eV": 0.38, "0 to 1.5 eV": 0.36}, "shares_at_the_fermi_level_percent": {"Si 3p": 51, "Ni 3d": 29, "the rest": 20}, "states_at_the_fermi_level_per_eV_per_atom_of_its_element": {"Ni 3d": 0.25, "Si 3p": 0.3}}, "structure": {"cell": {"a": 5.999, "c": 8.314}, "sites": [["Mg", "2a", 0, 0, 0], ["Ni", "8i", 0.194, 0.194, 0.4243], ["Si", "4c", 0, 0.5, 0], ["Si", "8i", 0.1509, 0.1509, 0.7063]], "relaxed_in": "r²SCAN", "starting_structure": "a guess, made by putting other elements into a known structure and scaling its cell"}, "ground_state": {"method": "r²SCAN", "program": "our DFT code", "energy_above_hull_meV_per_atom": 154, "magnetic_order": "none"}, "notes_on_the_results": {"notes": ["Within 1.5 eV of the Fermi level the density of states, per eV and atom and averaged over about 0.1 eV, is highest (0.52) at +0.70 eV. It stays above half of that from −0.18 to +0.97 eV. Within 1.5 eV of the Fermi level it is lowest (0.18) at −1.45 eV."]}, "run_times": {"this_property": ["Our DFT code, r²SCAN single point with density of states (11 atoms, 9×9×9 k-mesh, 16×16×16 k-mesh for the density of states): 34 s on 16 vCPUs (AMD EPYC)."]}}